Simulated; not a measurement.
{"property": "segregation of a dopant, solute or vacancy to a planar fault", "host": "W", "host_structure": "bcc", "fault": "top of the slip by 1/2[1 1 -1] on (1 1 2)", "guest": "P on a site of W", "series": ["Guests on sites of W at the top of the slip by 1/2[1 1 -1] on (1 1 2) in bcc W"], "definition": "A segregation energy is that of the cell with the guest at a site, less that with it at the reference, 11.1 Å from the fault's middle. A negative one means that the fault binds the guest. The crystal has slipped by 0.43 of the vector, where its energy is highest, so a negative one lowers the barrier to slip.", "method": "r²SCAN, with plane waves and PAW, in a fixed periodic cell of 102 sites, in which the faults lie 22 Å apart and the guest 9.0 Å from its images. The learned potential PET-MAD, which knows no charge, relaxed 15 starts, with the guest or its neighbours pushed off each site. r²SCAN relaxed every atom, from each ideal site, keeping each start's symmetry, with each atomic plane's centre held sideways. The plane waves faded out smoothly about a cutoff of 330 eV, with Gaussian smearing of 0.2 eV, and energies are taken to zero width. It was relaxed on 4×4×1 k-points, and its energy is on 7×7×2. The DFT code's search for lower electronic states ran on each final structure, on the coarser mesh, and included magnetic ones. PBEsol and RPBE repeated the main sites as single points on r²SCAN's structures, at 330 and 330 eV. The structures were scaled by 0.995 for PBEsol and 1.009 for RPBE, which brings the pure host to that functional's own volume. There is no spin–orbit coupling, and no vibration or temperature. Neighbours are listed out to 3.35 Å, or to 1.22 times the nearest one's distance if that is more.", "known_errors": "These segregation energies haven't been checked against measurements. Wider or longer cells, or denser k-meshes, moved the energies of ten substitutional solutes in nonmagnetic elemental metals by 0.005 eV (5%) on average, and at most by 0.02. Larger cells weren't tried in compounds. A search with three times the starts and no symmetry changed one of 13 cases drawn at random, none of them an interstitial, by over 0.01 eV. That was Ni in TiN, by 0.06, which can leave its site in several directions. A metal's expansion is an estimate, corrected by the finer mesh's stress and a guessed stiffness, and can differ by 0.05 Å from its relaxed structure's.", "segregation_energy_on_the_site_nearest_the_fault's_middle_eV": {"r2SCAN": -1.854, "PBEsol": -1.651, "RPBE": -1.659}, "agreement": "The methods agree on the sign. They span 0.203, or 12% of their mean size.", "sites": [{"height_ang": -0.75, "segregation_energy_eV": {"r2SCAN": -1.854, "PBEsol": -1.651, "RPBE": -1.659}, "r2SCAN": {"without_the_guest": {"neighbours_ang": "2 W at 2.713, 5 W at 2.743, 1 W at 2.869, 3 W at 3.168", "bader_charge_e": -0.03}, "neighbours_ang": "1 W at 2.534, 1 W at 2.565, 2 W at 2.593, 2 W at 2.680, 1 W at 2.844, 1 W at 2.937, 1 W at 3.024, 2 W at 3.149", "move_off_the_site_ang": 0.24, "bader_charge_e": -1.05, "segregation_on_the_coarser_mesh_eV": -1.882}}, {"height_ang": -2.04, "segregation_energy_eV": {"r2SCAN": -0.422, "PBEsol": -0.324, "RPBE": -0.34}, "r2SCAN": {"without_the_guest": {"neighbours_ang": "1 W at 2.736, 4 W at 2.743, 2 W at 2.747, 1 W at 2.869, 1 W at 3.162, 4 W at 3.169", "bader_charge_e": 0.03}, "neighbours_ang": "1 W at 2.590, 1 W at 2.625, 1 W at 2.699, 1 W at 2.705, 2 W at 2.748, 1 W at 2.798, 1 W at 2.955, 1 W at 3.069, 1 W at 3.074, 1 W at 3.200, 2 W at 3.258", "move_off_the_site_ang": 0.16, "bader_charge_e": -0.96, "segregation_on_the_coarser_mesh_eV": -0.478}}, {"height_ang": -3.34, "segregation_energy_eV": {"r2SCAN": 0.064}, "r2SCAN": {"without_the_guest": {"neighbours_ang": "1 W at 2.732, 2 W at 2.738, 5 W at 2.745, 1 W at 3.158, 2 W at 3.163, 3 W at 3.170", "bader_charge_e": 0.01}, "neighbours_ang": "1 W at 2.695, 1 W at 2.700, 2 W at 2.730, 2 W at 2.743, 2 W at 2.761, 1 W at 3.123, 2 W at 3.147, 1 W at 3.182, 2 W at 3.191", "move_off_the_site_ang": 0.03, "bader_charge_e": -0.92, "segregation_on_the_coarser_mesh_eV": 0.013}}, {"height_ang": -9.8, "segregation_energy_eV": {"r2SCAN": 0.019}, "r2SCAN": {"without_the_guest": {"neighbours_ang": "8 W at 2.744, 6 W at 3.169", "bader_charge_e": 0.0}, "neighbours_ang": "1 W at 2.713, 3 W at 2.736, 2 W at 2.742, 2 W at 2.750, 1 W at 3.148, 2 W at 3.160, 2 W at 3.171, 1 W at 3.181", "move_off_the_site_ang": 0.02, "bader_charge_e": -0.93, "segregation_on_the_coarser_mesh_eV": -0.011}}, {"height_ang": -11.09, "role": "the reference", "stands_at_eV": 0.0, "r2SCAN": {"without_the_guest": {"neighbours_ang": "8 W at 2.744, 6 W at 3.169", "bader_charge_e": 0.0}, "neighbours_ang": "2 W at 2.728, 6 W at 2.741, 6 W at 3.165", "move_off_the_site_ang": 0.0, "bader_charge_e": -0.93}}], "relaxation_volume_at_the_reference_from_the_cell's_pressure_r2SCAN_ang3": -3.9, "clean_fault_r2SCAN": {"energy_mJ_per_m2": 2019, "expansion_along_the_normal_ang": 0.19, "volume_for_each_site_ang3": 16.05}, "perfect_crystal_r2SCAN": {"space_group": "Im-3m (229)", "unstrained_cell_to_which_the_indices_refer": {"a_ang": 3.169, "b_ang": 3.169, "c_ang": 3.169, "alpha": 90.0, "beta": 90.0, "gamma": 90.0}, "bulk_modulus_at_fixed_shape_and_sites_GPa": 319}, "structures_r2SCAN": {"about": "The atoms are those nearest the guest, in Å from it, with z along the fault's normal.", "cell_ang": [[0.0, -8.963, 0.0], [8.233, 4.482, 0.0], [0.65, -2.241, 22.181]], "at_a_height_of_-0.75_ang": ["P 0.000 0.000 0.000", "W 1.022 -0.001 -2.319", "W -2.555 0.003 0.219", "W -0.792 2.230 -1.061", "W -0.795 -2.229 -1.060", "W -0.167 2.117 1.633", "W -0.168 -2.121 1.632", "W 2.837 -0.002 0.201", "W -1.727 0.000 -2.376", "W 0.769 -0.002 2.925", "W 1.940 2.252 -1.041", "W 1.937 -2.254 -1.044", "W -2.008 0.000 3.048", "W 2.612 2.270 1.734", "W 2.618 -2.269 1.733", "W -2.904 -2.222 1.715", "W -2.906 2.224 1.715", "W 0.114 2.244 -3.633", "W 0.113 -2.244 -3.634", "W -3.551 -2.239 -1.060", "W -3.552 2.239 -1.061", "W 3.769 -0.001 -2.357", "W 0.176 4.479 0.251", "W 3.503 0.000 2.975", "W -1.061 -2.239 4.272", "W -1.062 2.238 4.272", "W -0.799 0.000 -4.937", "W -2.632 -2.245 -3.643", "W -2.631 2.244 -3.644"], "at_the_reference": ["P 0.000 0.000 0.000", "W 0.913 0.000 -2.571", "W -0.913 0.000 2.571", "W 2.739 -0.001 -0.001", "W -2.739 0.001 0.001", "W 0.919 2.241 1.285", "W -0.919 -2.241 -1.285", "W 0.919 -2.242 1.285", "W -0.919 2.242 -1.285", "W 1.831 0.000 2.582", "W 1.829 2.238 -1.290", "W -1.829 -2.238 1.290", "W -1.831 0.000 -2.582", "W 1.829 -2.240 -1.290", "W -1.829 2.240 1.290", "W -0.001 2.240 -3.866", "W 0.001 -2.240 3.866", "W -0.002 -2.241 -3.866", "W 0.002 2.241 3.866", "W 3.654 -2.236 1.292", "W -3.654 2.236 -1.292", "W 3.654 2.236 1.292", "W -3.654 -2.236 -1.292", "W -3.662 0.000 2.577", "W 3.662 0.000 -2.577", "W 0.000 4.482 0.000"]}, "run_times": ["r²SCAN relaxation of the perfect crystal, in the DFT code (1 atoms): 11 s on 8 vCPUs (AMD EPYC).", "r²SCAN single points of the perfect crystal, in the DFT code (17 atoms): 306 s on 8 vCPUs (AMD EPYC).", "r²SCAN relaxations and single points along a slip, in the DFT code, 2 runs (17 atoms): 165 to 1,400 s each on 16 vCPUs (AMD EPYC).", "a search of a guest's sites and forms on the learned potential PET-MAD (102 atoms): 51 s on 16 vCPUs (AMD EPYC).", "r²SCAN runs of the wide cell without a guest, in the DFT code, 2 runs (102 atoms): 243 to 457 s each on 16 vCPUs (AMD EPYC, AMD EPYC 9755).", "r²SCAN relaxation and single point of a guest at one site, in the DFT code, 5 runs (102 atoms): 1,609 to 2,186 s each on 16 vCPUs (Intel Xeon 6975P-C, Intel Xeon Platinum 8488C).", "PBEsol search for the perfect crystal's volume, in the DFT code (1 atoms): 5 s on 8 vCPUs (AMD EPYC).", "PBEsol single points on r²SCAN's structures, in the DFT code, 3 runs (102 atoms): 538 to 890 s each on 16 vCPUs (AMD EPYC, Intel Xeon, Intel Xeon 6975P-C).", "RPBE search for the perfect crystal's volume, in the DFT code (1 atoms): 5 s on 8 vCPUs (AMD EPYC).", "RPBE single points on r²SCAN's structures, in the DFT code, 3 runs (102 atoms): 590 to 926 s each on 16 vCPUs (AMD EPYC 9755, Intel Xeon 6975P-C, Intel Xeon Platinum 8488C)."]}